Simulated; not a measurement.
{"formula": "Ba4InNbO8", "space_group": "Cmmm", "property": "band gap", "method": {"name": "HSE06, without phonons or spin–orbit coupling, but for the values that name the coupling", "program": "dft"}, "notes": ["Coordinates of k are in the reciprocal axes of the conventional cell."], "structure": {"cell": {"a": 5.885, "b": 13.357, "c": 5.899}, "sites": [["Ba", "4i", 0, 0.3535, 0], ["Ba", "4j", 0, 0.1455, 0.5], ["In", "2a", 0, 0, 0], ["Nb", "2c", 0.5, 0, 0.5], ["O", "4i", 0, 0.161, 0], ["O", "4j", 0, 0.3482, 0.5], ["O", "8o", 0.261, 0, 0.2637]], "relaxed_in": "r²SCAN", "starting_structure": "a guess, made by putting other elements into another crystal's structure, and relaxing or resizing it with learned potentials"}, "values": {"band_gap_eV": 4.6, "gap_type": "indirect", "valence_top_at": "zone-boundary point k = (0, 1, 0.5)", "conduction_bottom_at": "zone-boundary point k = (0, 0, 0.5)", "least_direct_gap_eV": 4.74, "least_direct_gap_at": "zone-boundary point k = (0, 0, 0.5)", "band_gap_with_spin_orbit_eV": 4.6}, "ground_state": {"method": "r²SCAN", "program": "dft", "energy_above_hull_meV_per_atom": 0, "band_gap_eV": 3.62, "magnetic_order": "none"}, "notes_on_the_results": {"notes": ["Spin–orbit coupling doesn't change the gap in r²SCAN on this structure, and so is taken not to change HSE06's."], "on_the_method": {"known_error": "In our tests on 35 oxides of early transition metals to which it gave over 4 eV, HSE06's gap was always wider than the measured one, mostly an edge of absorption, by 1.0 eV on average."}}, "run_times": {"this_property": ["HSE06 single point with band energies (14 atoms, 36 k-points, bands at 5 k-points): 12 s on 16 vCPUs (AMD EPYC).", "r²SCAN+SOC single point with band energies (14 atoms, 36 k-points, with a search for the band edges over many further k-points): 18 s on 16 vCPUs (AMD EPYC).", "Together these used 8.0 vCPU-minutes.", "Of these, the runs added for a study of the band edges with spin–orbit coupling (methods run: r²SCAN+SOC) used 4.8 vCPU-minutes.", "A calculation may also rest on runs that weren't added for it."]}}